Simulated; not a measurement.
{"formula": "NH4ReCl6", "space_group": "C2/c", "property": "plasma frequency and Fermi velocity", "method": {"name": "r²SCAN+rVV10", "program": "The DFT code and BoltzTraP2 26.3.1", "known_error": "In our tests on 28 metals, its plasma frequencies missed the measured ones by 13% in the median and were mostly too high, most of all in the magnets Fe and FeSn, at 1.7 and 2.6 times the measured."}, "notes": ["BoltzTraP2 interpolated the bands from 414 irreducible k-points. The sums over the Fermi surface are at 300 K, without spin–orbit coupling. The plasma frequency is Drude's, unscreened. All electrons are taken to have one mean free path λ, which isn't calculated. Correlations that make electrons heavier are left out.", "These are the figures of the magnetic order that is given, and can change much with that order.", "The remaining notes are on the crystal's structure and ground state.", "Without a U, r²SCAN+rVV10 can turn an insulating oxide or halide with moments into a metal.", "The magnetic orders were compared without spin–orbit coupling, which is strong on Re, and can change which is lowest.", "r²SCAN+rVV10 can give a metal moments that are too large, or that the real one lacks, and can choose the wrong order."], "caution": "The crystal's structure or ground state is in some doubt; see the notes after the results.", "values": {"plasma_frequency_eV": 0.94, "rms_fermi_velocity_1e5_m_per_s": 1.35, "resistivity_times_mean_free_path_1e-16_ohm_m2": 81.1, "lowest_plasma_frequency_eV": 0.46, "highest_plasma_frequency_eV": 1.33, "resistivity_times_mean_free_path_along_best_axis_1e-16_ohm_m2": 41.8, "resistivity_times_mean_free_path_along_worst_axis_1e-16_ohm_m2": 270, "spin_polarisation_of_current_percent": 100}, "structure": {"cell": {"a": 11.512, "b": 6.062, "c": 11.769, "beta": 100.63}, "sites": [["N", "4e", 0, 0.1007, 0.25], ["H", "8f", 0.0278, -0.0029, 0.8207], ["H", "8f", 0.0688, 0.1978, 0.2348], ["Re", "4c", 0.25, 0.25, 0], ["Cl", "8f", 0.0775, 0.397, 0.8958], ["Cl", "8f", 0.1475, 0.0635, 0.5348], ["Cl", "8f", 0.21, 0.4134, 0.1677]], "relaxed_in": "r²SCAN+rVV10", "starting_structure": "a guess, made by putting other elements into another crystal's structure, and relaxing or resizing it with learned potentials"}, "ground_state": {"method": "r²SCAN+rVV10", "program": "dft", "energy_above_hull_meV_per_atom": 1, "magnetic_order": "ferromagnetic", "kind_of_order_is_decided_in_this_method": false}, "notes_on_the_results": {"notes": ["The plasma frequency is 1.33 eV along a, 0.82 along b and 0.46 normal to the ab plane, with a root mean square of 0.94.", "The resistivity times λ is 41.8 × 10⁻¹⁶ Ω m² along a, 107 along b and 270 normal to the ab plane, with a harmonic mean of 81.1.", "The mean plasma frequency is 0.94 eV for the majority spin and 0.00 eV for the minority spin, which add in squares. In these sums the two spins have 0.31 and 0.00 states per eV and atom. With one relaxation time, the current's spin polarisation is 100%, in favour of the majority spin.", "The remaining notes are on the crystal's structure and ground state.", "The magnetic order is undecided, since the lowest states are too close to rank with confidence.", "The ground state's Fermi level lies about 0.3 eV below a gap of about 0.7 eV, with 2 holes between them for every 24 atoms."]}, "run_times": {"this_property": ["r²SCAN+rVV10 single point with band energies, 5 runs (24 atoms, 256 k-points, spin-polarised): from 43 s (bands at 163 k-points) to 83 s (bands at 320 k-points) on 16 vCPUs (Intel Xeon), summing to 5.4 min.", "BoltzTraP2, band interpolation and Boltzmann transport, 3 runs (24 atoms, 6 bands): from 2 s (58 irreducible k-points) to 4 s (414 irreducible k-points) on 4 vCPUs (AMD EPYC), summing to 9 s.", "Together these used 86 vCPU-minutes."]}}